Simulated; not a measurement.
{"property": "local vibrational modes of a defect", "host": "wurtzite ZnO", "formula": "ZnO", "defect": "Mg on a site of Zn", "symbol": "Mg_Zn", "charge": "0", "space_group_of_the_host": "P6_3mc", "series": ["Local modes of an atom on a site of Zn in wurtzite ZnO", "Local modes of Mg_Zn in wurtzite ZnO, by charge", "Local modes of Mg_Zn(0) across hosts"], "method": "Every value is calculated by DFT, and not measured, in the plane-wave PAW program VASP 6.6.1, and is in the meta-GGA r²SCAN unless it's under another method's name. The cell has 72 sites, on the lattice of r²SCAN in our DFT code, with one mean-value k-point, a cutoff of 500 eV and the PAW files Mg, O_GW_new and Zn_GW. Each run began with a rough one in PBEsol. The form and spin that it starts from were the lowest at this charge in HSE06, in a search of many sites, shapes and spins in our DFT code, on an earlier build, in which this charge is stable for some Fermi levels. That leaves out states whose carrier spreads into the host's bands. Such a search misses a lower form in about 4% of cases. r²SCAN relaxed that start, and moved the light atom (Mg#1) by ±0.02 Å along three axes. The other force constants began as the perfect supercell's in r²SCAN, with guessed springs for new bonds. Those that a local mode needs were then calculated, by further moves along it, until at least 95% of it lay along calculated moves. That analysis is by our own code. To compare methods, the screened hybrid HSE06 and the GGAs PBEsol and RPBE were each set to relax the defect in that cell, and to move it there along the highest of those modes, up to three (only the highest of a degenerate set), allowing for a small change in their shape. All keep that one lattice. Each method's own would change its values. There is no dispersion term, spin–orbit coupling, temperature or zero-point expansion of the lattice.", "lab_check": "For modes of heavier atoms, r²SCAN passed a check against 45 measured lines in semiconductors, with none in an oxide. It found no mode for one. Its harmonic values of the rest were 2.0% off on average and 9% at worst, and its changes between defects in one host were 8% off, with the right sign in 269 of the 270 that were over 3%. HSE06 was about 2% off, and PBEsol and RPBE 3 to 4% too low. Over both H and heavier atoms, 45 isotope shifts were 4.6% off. Most of the measured lines were read in abstracts, reviews and tables, and no mode in a gap of the host's bands was among them.", "known_error": "In 95 defects in oxides, nitrides and other crystals with wide gaps, a cell of about twice this size changed local modes by 0.5% on average and 2.6% at most, but for one that relaxed otherwise. A 2×2×2 k-mesh changed those of about 120 defects by 0.2% on average and 3% at most. Harder PAW files at 950 eV changed 115 defects' modes by 0.5% on average and 7% at most. Moving every atom changed three defects' by at most 0.2%. A mode near a band's edge can count as local in one cell and not in another, and one can be missed if it's weakly localised, above all in a gap, or if it lies mostly on a displaced neighbour. Under 1,000 cm⁻¹ HSE06's values, which come from its forces, are now and then rough. ", "definitions": "A local mode here lies outside the perfect crystal's phonon bands (over 1% above their top, or in a gap and 2.5% clear of them), and has at least 30% of its kinetic energy on the light atoms and their neighbours. The defect's other atoms may have modes of their own, which are given apart, and only where they were calculated and lie over 2% above the bands. The point group is that of the atoms within about 3 Å of the defect, to 0.05 Å. Modes that it makes degenerate are given as one, at their mean, since the cell's shape and its k-points can split them, and can lower the point group too. Wavenumbers are harmonic unless they're called anharmonic, and are for each element's commonest isotope. Whether a mode shows in infrared absorption or Raman scattering isn't calculated. A light atom's force constants and own wavenumbers are with every other atom held, along its three principal axes, and aren't lines of a spectrum. Its quartiles are those of the wavenumbers among which its kinetic energy along that axis is shared once all atoms move. Inside the host's bands these are rough, since they rest mostly on the perfect crystal's force constants, and are no sharp lines. A small v is a vacancy.", "structure_in_r²SCAN": {"shape": "One Mg lies on a 4-fold site of Zn, with 4 O at 1.96 to 1.97 Å.", "point_group": "C3v", "atoms_Å": {"Mg#1": "0.000 0.000 0.000", "O#2": "-1.610 -0.930 -0.609", "O#3": "1.611 -0.929 -0.610", "O#4": "-0.001 1.859 -0.610", "O#5": "-0.002 0.001 1.966", "Zn#6": "1.624 -2.799 0.010", "Zn#7": "-1.612 2.807 0.011", "Zn#8": "-0.002 1.859 2.621", "Zn#9": "3.236 -0.006 0.009", "Zn#10": "1.607 -0.927 2.622"}, "largest_force_left_eV/Å": 0.007}, "electrons_in_r²SCAN": {"net_spin_μB": 0, "least_gap_within_one_spin_at_the_k_point_eV": 2.36, "energies_of_other_net_spins_above_it_unrelaxed_eV": {"2 μB": 2.33}}, "top_of_the_host's_phonon_bands_in_r²SCAN": "584 cm⁻¹, from the force constants of a perfect cell of 140 sites. Those lack the long-range field of the longest longitudinal optical waves, which may lie higher, or in a gap. Without that field a gap among the optical bands can also close, and a mode in it then isn't listed.", "local_modes": [{"r²SCAN_wavenumber_cm⁻¹": 313, "degeneracy": 2, "split_in_this_cell_into_cm⁻¹": [313, 313], "lies": "in the gap between the host's phonon bands, from 269 to 379 cm⁻¹", "shares_of_its_kinetic_energy": {"Mg#1": 0.38, "O#2": 0.06, "O#4": 0.06, "O#3": 0.06, "Zn#9": 0.05, "Zn#6": 0.04, "Zn#7": 0.04}, "isotopes_in_r²SCAN": [{"change": "²⁶Mg in place of ²⁴Mg at Mg#1", "wavenumber_cm⁻¹": 308, "shift_cm⁻¹": -4.8}], "by_method_cm⁻¹": {"r²SCAN": 313, "HSE06": 319, "PBEsol": 303, "RPBE": 310, "r²SCAN with harder PAW files at 950 eV": 313}, "methods'_range_as_%_of_their_mean": 5.2}, {"r²SCAN_wavenumber_cm⁻¹": 307, "degeneracy": 1, "lies": "in the gap between the host's phonon bands, from 269 to 379 cm⁻¹", "shares_of_its_kinetic_energy": {"Mg#1": 0.37, "O#5": 0.12, "Zn#8": 0.09, "Zn#10": 0.09}, "moves_for_a_longest_of_1": {"Mg#1": "0.01 0.00 -1.00", "O#2": "-0.16 -0.10 -0.18", "O#3": "0.17 -0.10 -0.19", "O#4": "0.00 0.19 -0.18", "O#5": "0.00 0.00 -0.69", "Zn#8": "0.00 0.26 0.16", "Zn#10": "0.22 -0.13 0.16"}, "changes_of_bonds_with_those_moves": {"Mg#1–O#5": 0.31}, "direction_of_Mg#1's_move": "1° from the c axis", "isotopes_in_r²SCAN": [{"change": "²⁶Mg in place of ²⁴Mg at Mg#1", "wavenumber_cm⁻¹": 303, "shift_cm⁻¹": -4.6}], "by_method_cm⁻¹": {"r²SCAN": 307, "HSE06": 312, "PBEsol": 298, "RPBE": 305, "r²SCAN with harder PAW files at 950 eV": 308}, "methods'_range_as_%_of_their_mean": 4.6}], "light_atoms_in_r²SCAN": [{"atom": "Mg#1", "neighbours_Å": {"O#2": 1.956, "O#4": 1.957, "O#3": 1.957, "O#5": 1.966}, "principal_axes": [{"axis": "-0.91 -0.42 0.00", "force_constant_eV/Å²": 14.3, "own_wavenumber_cm⁻¹": 402, "quartiles_cm⁻¹": [310, 310, 530]}, {"axis": "-0.42 0.91 0.01", "force_constant_eV/Å²": 14.2, "own_wavenumber_cm⁻¹": 401, "quartiles_cm⁻¹": [310, 310, 530]}, {"axis": "0.00 -0.01 1.00", "force_constant_eV/Å²": 13.0, "own_wavenumber_cm⁻¹": 383, "quartiles_cm⁻¹": [250, 310, 510]}]}], "bonds_by_method_Å": {"mean from Mg#1 to O#2, O#4, O#3 and O#5": {"r²SCAN": 1.959, "HSE06": 1.957, "PBEsol": 1.969, "RPBE": 1.95, "r²SCAN with harder PAW files at 950 eV": 1.959}}, "host_crystal": {"primitive_cell_Å": ["3.2354 0.0000 0.0000", "-1.6177 2.8020 0.0000", "0.0000 0.0000 5.2115"], "supercell_matrices": {"72 sites": [[-1, -3, -1], [1, 3, -1], [3, 0, -1]]}}, "run_times": ["r²SCAN relaxation, force constants and local modes, in VASP, in the small cell (72 atoms): 4,562 s on 16 vCPUs (AMD EPYC).", "HSE06 relaxation and displacements, in VASP, in the small cell (72 atoms): 1,707 s on 32 vCPUs (AMD EPYC).", "PBEsol relaxation and displacements, in VASP, in the small cell (72 atoms): 553 s on 16 vCPUs (Intel Xeon).", "RPBE relaxation and displacements, in VASP, in the small cell (72 atoms): 537 s on 16 vCPUs (AMD EPYC).", "r²SCAN relaxation and displacements, in VASP, in the small cell, with harder PAW files at 950 eV (72 atoms): 2,989 s on 16 vCPUs (AMD EPYC).", "r²SCAN single point at another spin, in VASP, in the small cell (72 atoms): 220 s on 16 vCPUs (AMD EPYC)."]}